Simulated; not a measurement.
{"formula": "Ca2Ru2O7", "space_group": "Ima2", "property": "Bader charges", "method": {"name": "r²SCAN, with Bader's analysis of the density", "program": "our DFT code", "known_error": "In our tests on over 100 crystals, our DFT code's and VASP's mean charges of an element differed by 0.01 e in the median, and by about 0.3 e at most, in perchlorates, where our DFT code's match a calculation with all the electrons."}, "notes": ["Sites are numbered by element in the order of the structure's list, and are given only where an element's atoms differ by 0.05 e or more.", "A Bader charge is not an oxidation state: in a salt it's usually smaller, and in an alloy it also counts how the atoms share the space.", "Our own script averages the atoms' charges, and gives any maximum of the density on a bond between two like atoms of a non-metal or metalloid to those atoms.", "The remaining notes are on the crystal's structure and ground state.", "r²SCAN can choose the wrong magnetic order, or give one to a crystal that really has none."], "caution": "The crystal's structure or ground state is in some doubt; see the notes after the results.", "structure": {"cell": {"a": 10.087, "b": 7.385, "c": 7.158}, "sites": [["Ca", "4a", 0, 0, 0], ["Ca", "4b", 0.25, 0.2316, 0.2523], ["Ru", "4a", 0, 0, 0.5037], ["Ru", "4b", 0.25, 0.7497, 0.7536], ["O", "4b", 0.25, 0.6631, 0.5013], ["O", "8c", 0.0949, 0.229, 0.5], ["O", "8c", 0.1173, 0.57, 0.2031], ["O", "8c", 0.1186, 0.5609, 0.7931]], "relaxed_in": "r²SCAN", "starting_structure": "a guess, made by putting other elements into another crystal's structure, and relaxing or resizing it with learned potentials"}, "values": {"mean_charges_e": {"Ca": 1.62, "Ru": 2.18, "O": -1.09}, "charges_of_unlike_sites_e": {"O1": -1.01, "O2": -1.2, "O3": -1.03, "O4": -1.07}, "mean_basin_volumes_Å3": {"Ca": 11.9, "Ru": 9.8, "O": 12.8}}, "ground_state": {"method": "r²SCAN", "program": "our DFT code", "energy_above_hull_meV_per_atom": 0, "magnetic_order": "antiferromagnetic"}, "notes_on_the_results": {"notes": ["The remaining notes are on the crystal's structure and ground state.", "The crystal's relaxation began in space group Imma with 22 atoms in the primitive cell, and didn't keep that symmetry.", "Without a U, the gap in r²SCAN of a compound with moments on an open d shell can be several times too narrow.", "The ground state leaves out spin–orbit coupling, which is strong on Ru, and can change or remove the moments, and with them the order and any gap."]}, "run_times": {"this_property": ["Our DFT code, r²SCAN single point with Bader charges (44 atoms, 72 k-points, spin-polarised): 2.9 min on 16 vCPUs (Intel Xeon)."]}}